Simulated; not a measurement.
{"formula": "LiRaLaS3", "space_group": "Pnma", "property": "orbital make-up of the electronic states", "method": {"name": "r²SCAN+rVV10, with Löwdin's projections of the states", "program": "our DFT code", "known_error": "In our tests on 61 crystals, our DFT code and VASP agreed within 0.05 eV on a centre and 1 point on a share nine times in ten, but another choice of orbitals often changes a share by 10 to 60% of itself, and typically moves a centre by 0.1 eV, or by 0.3 for an early metal's d and 0.7 for a metal's p."}, "notes": ["Our DFT code projects the states on free atoms' orbitals, made orthogonal by Löwdin's method, and our own script averages over energy, so counts and shares are approximate.", "A shell's centre is the mean energy of the middle 80% of its filled states, over all its element's atoms, and its marks are the means around their 10% and 90% points. Its count includes its share of the bonds, so a formally empty shell has one too.", "Energies are from the valence-band top, and states are counted down to −12 eV, or −17 for La 5d and S 3p. A shell may have gaps between its marks, so its centre is a mean and needn't be a level. Weight in a distant band can pull a mark far out, and the centre too.", "The shares of the highest filled and the lowest empty state are means over any states that are degenerate with them. Those within 0.3 eV can differ, since a flatter band nearby can outweigh that state.", "The rest of the states lies in shells that aren't named, such as most elements' outer s, or in no orbital, as between the atoms. Most metals' empty p shells aren't projected on, so their neighbours' counts and shares take in part of that weight.", "The empty d shell of Ra is projected on for the shares, and not for the counts.", "The d shells of Ra and La are wide enough to take in part of the neighbours' states, so their weight in the filled states can be too high.", "The f shell of La is empty in the free atom, so its count is mixed in from other states, and its weight in the filled states depends much on the projection.", "The values leave out spin–orbit coupling.", "The remaining notes are on the crystal's structure and ground state.", "Nearly all the compounds of Ra from which the hull is built are copies of like elements' compounds, so a missing competing phase is likelier than usual.", "The gap in r²SCAN+rVV10 is typically 20 to 30% too narrow, by our tests."], "structure": {"cell": {"a": 10.937, "b": 4.271, "c": 13.617}, "sites": [["Li", "4c", 0.2366, 0.25, 0.2203], ["Ra", "4c", 0.2791, 0.25, 0.4953], ["La", "4c", 0.0119, 0.25, 0.7343], ["S", "4c", 0.0495, 0.25, 0.1269], ["S", "4c", 0.2567, 0.25, 0.8144], ["S", "4c", 0.4078, 0.25, 0.1096]], "relaxed_in": "r²SCAN+rVV10", "starting_structure": "a guess, made by putting other elements into another crystal's structure, with its cell estimated from like compounds, by learned potentials and a fit to DFT's volumes"}, "values": {"filled_shells": {"La 5d": {"electrons_per_atom": 1.8, "centre_eV": null, "lower_mark_eV": null, "upper_mark_eV": -0.8}, "La 4f": {"electrons_per_atom": 0.2, "centre_eV": -0.68, "lower_mark_eV": -3.8, "upper_mark_eV": -0.2}, "S 3p": {"electrons_per_atom": 5.1, "centre_eV": -1.12, "lower_mark_eV": -2.1, "upper_mark_eV": -0.3}}, "shares_within_0.3_eV_of_the_valence_band_top_percent": {"S 3p": 89, "La 4f": 3, "Ra 6d": 2, "La 5d": 2, "the rest": 3}, "shares_within_0.3_eV_of_the_conduction_band_bottom_percent": {"La 5d": 48, "Ra 6d": 41, "S 3p": 4, "La 4f": 2, "the rest": 5}, "shares_of_the_highest_filled_state_percent": {"S 3p": 91, "La 4f": 5, "Ra 6d": 1, "La 5d": 1, "the rest": 2}, "shares_of_the_lowest_empty_state_percent": {"La 5d": 49, "Ra 6d": 45, "S 3p": 2, "the rest": 5}}, "ground_state": {"method": "r²SCAN+rVV10", "program": "our DFT code", "energy_above_hull_meV_per_atom": 0, "magnetic_order": "none"}, "notes_on_the_results": {"notes": ["Part of La 5d lies far down, among the s bands, which pull its lower mark down to −10.9 eV, and can pull its centre too, which comes out at −2.61 eV, so neither is given as a value."]}, "run_times": {"this_property": ["Our DFT code, r²SCAN+rVV10 single point with density of states, 2 runs (24 atoms, 54 k-points, 260-point k-mesh for the density of states): 55 to 79 s each on 16 vCPUs (Intel Xeon).", "Of these, the runs added for the analysis of the shells (methods run: r²SCAN+rVV10) used 21 vCPU-minutes.", "Of these, the runs added for the analysis of the band edges (methods run: r²SCAN+rVV10) used 15 vCPU-minutes.", "A calculation may also rest on runs that weren't added for it."]}}